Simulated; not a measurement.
{"property": "local vibrational modes of a defect", "host": "silicon", "formula": "Si", "defect": "Ge on a site of Si paired with an interstitial Li", "symbol": "Ge_Si–Li_i", "charge": "+1", "space_group_of_the_host": "Fd-3m", "series": ["Local modes of an interstitial Li paired with another defect, in silicon", "Local modes of Ge_Si–Li_i in silicon, by charge", "Local modes of Ge_Si–Li_i(+1) across hosts"], "method": "Every value is calculated by DFT, and not measured, in the plane-wave PAW program VASP 6.6.1, and is in the meta-GGA r²SCAN unless it's under another method's name. The cell has 216 sites, on the lattice of r²SCAN in our DFT code, with one mean-value k-point, a cutoff of 500 eV and the PAW files Ge_d, Li_sv_GW and Si. Its charge has a uniform background, and its forces no correction for that. Each run began with a rough one in PBEsol, from neutral atoms, whose mismatch in charge can set off a BRMIX warning there. The form and spin that it starts from were the lowest at this charge in HSE06, in a search of many sites, shapes and spins in our DFT code, on an earlier build, in which this charge is stable for some Fermi levels. That leaves out states whose carrier spreads into the host's bands. Such a search misses a lower form in about 4% of cases. r²SCAN relaxed that start, and moved the light atom (Li#1) by ±0.02 Å along three axes. The other force constants began as the perfect supercell's in r²SCAN, with guessed springs for new bonds. Those that a local mode needs were then calculated, by further moves along it, until at least 95% of it lay along calculated moves. That analysis is by our own code. To compare methods, r²SCAN, the screened hybrid HSE06 and the GGAs PBEsol and RPBE were each set to relax the defect in a cell of 64 sites with one k-point, and to move one light atom there along its stiffest axis. All keep that one lattice. Each method's own would change its values. There is no dispersion term, spin–orbit coupling, temperature or zero-point expansion of the lattice.", "lab_check": "For modes of heavier atoms, r²SCAN passed a check against 45 measured lines in semiconductors, with none in an oxide. It found no mode for one. Its harmonic values of the rest were 2.0% off on average and 9% at worst, and its changes between defects in one host were 8% off, with the right sign in 269 of the 270 that were over 3%. HSE06 was about 2% off, and PBEsol and RPBE 3 to 4% too low. Over both H and heavier atoms, 45 isotope shifts were 4.6% off. Most of the measured lines were read in abstracts, reviews and tables, and no mode in a gap of the host's bands was among them.", "known_error": "In four defects in silicon, a 2×2×2 k-mesh changed the local modes in this cell by at most 1.3%. But it changed the two of H beside Pt by 6% and 25%, and H beside Ag didn't converge on it, so a defect with a deep level and a soft bond can be much further off. Harder PAW files at 950 eV changed 115 defects' modes by 0.5% on average and 7% at most. Moving every atom changed three defects' by at most 0.2%. A mode near a band's edge can count as local in one cell and not in another, and one can be missed if it's weakly localised, above all in a gap, or if it lies mostly on a displaced neighbour. Under 1,000 cm⁻¹ HSE06's values, which come from its forces, are now and then rough. ", "definitions": "A local mode here lies outside the perfect crystal's phonon bands (over 1% above their top, or in a gap and 2.5% clear of them), and has at least 30% of its kinetic energy on the light atoms and their neighbours. The defect's other atoms may have modes of their own, which are given apart, and only where they were calculated and lie over 2% above the bands. The point group is that of the atoms within about 3 Å of the defect, to 0.05 Å. Modes that it makes degenerate are given as one, at their mean, since the cell's shape and its k-points can split them, and can lower the point group too. Wavenumbers are harmonic unless they're called anharmonic, and are for each element's commonest isotope. Whether a mode shows in infrared absorption or Raman scattering isn't calculated. A light atom's force constants and own wavenumbers are with every other atom held, along its three principal axes, and aren't lines of a spectrum. Its quartiles are those of the wavenumbers among which its kinetic energy along that axis is shared once all atoms move. Inside the host's bands these are rough, since they rest mostly on the perfect crystal's force constants, and are no sharp lines. A small v is a vacancy.", "structure_in_r²SCAN": {"shape": "One Li lies between the sites, with 1 Ge at 2.44 Å and 9 Si at 2.45 to 2.76 Å. One Ge lies on a 4-fold site of Si, with 4 Si at 2.37 to 2.44 Å and 1 Li at 2.44 Å. Those two atoms are 2.44 Å apart.", "point_group": "C3v", "atoms_Å": {"Li#1": "0.000 0.000 0.000", "Ge#2": "-1.410 1.410 -1.410", "Si#3": "1.418 -1.417 -1.405", "Si#4": "1.420 1.405 1.417", "Si#5": "-1.405 -1.419 1.419", "Si#6": "0.003 -0.004 2.747", "Si#7": "0.004 -2.748 0.005", "Si#8": "2.749 -0.004 0.002", "Si#9": "-2.760 -0.026 0.026", "Si#10": "0.025 2.761 0.024", "Si#11": "0.025 -0.024 -2.761"}, "largest_force_left_eV/Å": 0.01}, "electrons_in_r²SCAN": {"net_spin_μB": 0, "least_gap_within_one_spin_at_the_k_point_eV": 1.1, "energies_of_other_net_spins_above_it_unrelaxed_with_64_sites_and_one_k_point_eV": {"2 μB": 1.29}}, "top_of_the_host's_phonon_bands_in_r²SCAN": "519 cm⁻¹, from the force constants of a perfect cell of 216 sites.", "local_modes": "In r²SCAN none was found about Li#1, whose motion is shared among the host's own modes, or only weakly localised.", "light_atoms_in_r²SCAN": [{"atom": "Li#1", "neighbours_Å": {"Ge#2": 2.442, "Si#3": 2.448, "Si#4": 2.449, "Si#5": 2.45, "Si#6": 2.747, "Si#7": 2.748, "Si#8": 2.749, "Si#9": 2.761, "Si#10": 2.761, "Si#11": 2.762}, "principal_axes": [{"axis": "-0.62 0.55 -0.56", "force_constant_eV/Å²": 4.15, "own_wavenumber_cm⁻¹": 401, "quartiles_cm⁻¹": [360, 390, 430]}, {"axis": "-0.30 0.49 0.82", "force_constant_eV/Å²": 3.97, "own_wavenumber_cm⁻¹": 392, "quartiles_cm⁻¹": [340, 380, 430]}, {"axis": "0.72 0.68 -0.14", "force_constant_eV/Å²": 3.94, "own_wavenumber_cm⁻¹": 391, "quartiles_cm⁻¹": [330, 380, 430]}]}], "own_wavenumber_of_Li#1_along_its_stiffest_axis": {"by_method_with_64_sites_and_one_k_point_cm⁻¹": {"r²SCAN": 403, "HSE06": 397, "PBEsol": 395, "RPBE": 402}, "methods'_range_as_%_of_their_mean": 2.1}, "bonds_by_method_with_64_sites_and_one_k_point_Å": {"Li#1–Ge#2": {"r²SCAN": 2.436, "HSE06": 2.438, "PBEsol": 2.439, "RPBE": 2.444}}, "host_crystal": {"primitive_cell_Å": ["0.0000 2.7221 -2.7221", "-2.7221 -2.7221 0.0000", "0.0000 2.7221 2.7221"], "supercell_matrices": {"216 sites": [[-3, -6, -3], [-3, 0, 3], [-3, 0, -3]], "64 sites": [[-2, -4, -2], [-2, 0, 2], [-2, 0, -2]]}}, "run_times": ["r²SCAN relaxation, force constants and local modes, in VASP, in the main cell (217 atoms): 5,850 s on 32 vCPUs (AMD EPYC).", "r²SCAN relaxation and displacements, in VASP, in the small cell (65 atoms): 206 s on 16 vCPUs (Intel Xeon).", "HSE06 relaxation and displacements, in VASP, in the small cell (65 atoms): 1,148 s on 16 vCPUs (AMD EPYC).", "PBEsol relaxation and displacements, in VASP, in the small cell (65 atoms): 62 s on 16 vCPUs (Intel Xeon).", "RPBE relaxation and displacements, in VASP, in the small cell (65 atoms): 77 s on 16 vCPUs (AMD EPYC).", "r²SCAN single point at another spin, in VASP, in the small cell (65 atoms): 67 s on 16 vCPUs (AMD EPYC)."]}